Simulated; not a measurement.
{"series": "Diffusion of N as an interstitial along grain boundaries of TiSi2 (C54)", "what_changes": "the boundary", "about": "These values are gathered from the members' own records, and the series may have further members that aren't given here. A pair of members is compared in the methods that have both. The methods disagree on it if two put it in opposite orders, each by more than any stated margin, and it's otherwise too close to tell if one is within that margin. Signs are counted likewise. A percentage is null where the mean size is within the margin. Agreement between methods doesn't show that they're right.", "quantities": [{"quantity": "migration barrier in the easiest direction, in eV", "methods_and_checks": ["r²SCAN forms and saddles in the DFT code, from a learned potential's search, with the other methods as single points on those structures, scaled to their own lattices. They're at 0 K, with one defect in a small periodic cell. Each migration barrier counts from the lowest state in its own cell, so a boundary that binds the mover can have a higher one than the crystal and still carry more. A migration barrier leaves out the cost of forming the defect. Antisites weren't sought beside a guest, while one of the host's own defects stands for any small group that was found with that atom less or more. Too few measurements could be compared to pass or fail our migration barriers in conducting compounds. The mean error of r²SCAN was 1.56 eV for 3 loosely measured activation energies of guests in films of TiN (205% of their size, with all of ours too high). Such measurements disagree widely, and a film may have open gaps between its grains."], "members": [{"member": "(011) twin boundary", "r²SCAN": 0.97, "PBEsol": 0.81, "RPBE": 0.84}, {"member": "(101) twin boundary", "r²SCAN": 1.61, "PBEsol": 1.53, "RPBE": 1.29}, {"member": "(131) twin boundary", "r²SCAN": 1.73, "PBEsol": 1.67, "RPBE": 1.56}, {"member": "(113) twin boundary", "r²SCAN": 2.05, "PBEsol": 2.02, "RPBE": 1.86}], "agreement": {"margin": 0.05, "all methods": {"on_each_member's_sign": {"agree": 4, "disagree": 0}, "on_each_pair's_order": {"agree": 6, "disagree": 0}}, "PBEsol against r²SCAN": {"on_each_member's_sign": {"agree": 4, "disagree": 0}, "on_each_pair's_order": {"agree": 6, "disagree": 0}, "mean_difference": -0.0825, "mean_absolute_difference_as_percent_of_the_mean_size": 5.2, "mean_absolute_difference_in_changes_between_members_as_percent_of_their_mean_size": 12.2}, "RPBE against r²SCAN": {"on_each_member's_sign": {"agree": 4, "disagree": 0}, "on_each_pair's_order": {"agree": 6, "disagree": 0}, "mean_difference": -0.202, "mean_absolute_difference_as_percent_of_the_mean_size": 12.7, "mean_absolute_difference_in_changes_between_members_as_percent_of_their_mean_size": 17.6}}}, {"quantity": "segregation energy of the lowest state, in eV (negative where it's bound)", "methods_and_checks": ["r²SCAN forms and saddles in the DFT code, from a learned potential's search, with the other methods as single points on those structures, scaled to their own lattices. They're at 0 K, with one defect in a small periodic cell. Each migration barrier counts from the lowest state in its own cell, so a boundary that binds the mover can have a higher one than the crystal and still carry more. A migration barrier leaves out the cost of forming the defect. Antisites weren't sought beside a guest, while one of the host's own defects stands for any small group that was found with that atom less or more. Too few measurements could be compared to pass or fail our migration barriers in conducting compounds. The mean error of r²SCAN was 1.56 eV for 3 loosely measured activation energies of guests in films of TiN (205% of their size, with all of ours too high). Such measurements disagree widely, and a film may have open gaps between its grains."], "members": [{"member": "(011) twin boundary", "r²SCAN": -0.31, "PBEsol": -0.31, "RPBE": -0.27}, {"member": "(101) twin boundary", "r²SCAN": -0.47, "PBEsol": -0.57, "RPBE": -0.39}, {"member": "(131) twin boundary", "r²SCAN": -1.0, "PBEsol": -1.1, "RPBE": -0.97}, {"member": "(113) twin boundary", "r²SCAN": -1.84, "PBEsol": -1.98, "RPBE": -1.74}], "agreement": {"margin": 0.05, "all methods": {"on_each_member's_sign": {"agree": 4, "disagree": 0}, "on_each_pair's_order": {"agree": 6, "disagree": 0}}, "PBEsol against r²SCAN": {"on_each_member's_sign": {"agree": 4, "disagree": 0}, "on_each_pair's_order": {"agree": 6, "disagree": 0}, "mean_difference": -0.085, "mean_absolute_difference_as_percent_of_the_mean_size": 9.4, "mean_absolute_difference_in_changes_between_members_as_percent_of_their_mean_size": 8.2}, "RPBE against r²SCAN": {"on_each_member's_sign": {"agree": 4, "disagree": 0}, "on_each_pair's_order": {"agree": 6, "disagree": 0}, "mean_difference": 0.0625, "mean_absolute_difference_as_percent_of_the_mean_size": 6.9, "mean_absolute_difference_in_changes_between_members_as_percent_of_their_mean_size": 4.9}}}, {"quantity": "migration barrier in the easiest direction less the perfect crystal's, in eV", "methods_and_checks": ["r²SCAN forms and saddles in the DFT code, from a learned potential's search, with the other methods as single points on those structures, scaled to their own lattices. They're at 0 K, with one defect in a small periodic cell. Each migration barrier counts from the lowest state in its own cell, so a boundary that binds the mover can have a higher one than the crystal and still carry more. A migration barrier leaves out the cost of forming the defect. Antisites weren't sought beside a guest, while one of the host's own defects stands for any small group that was found with that atom less or more. Too few measurements could be compared to pass or fail our migration barriers in conducting compounds. The mean error of r²SCAN was 1.56 eV for 3 loosely measured activation energies of guests in films of TiN (205% of their size, with all of ours too high). Such measurements disagree widely, and a film may have open gaps between its grains."], "members": [{"member": "(011) twin boundary", "r²SCAN": 0.04, "PBEsol": 0.0, "RPBE": 0.02}, {"member": "(101) twin boundary", "r²SCAN": 0.68, "PBEsol": 0.72, "RPBE": 0.47}, {"member": "(131) twin boundary", "r²SCAN": 0.8, "PBEsol": 0.86, "RPBE": 0.74}, {"member": "(113) twin boundary", "r²SCAN": 1.12, "PBEsol": 1.21, "RPBE": 1.04}], "agreement": {"margin": 0.05, "all methods": {"on_each_member's_sign": {"agree": 3, "disagree": 0, "too_close_to_tell": 1}, "on_each_pair's_order": {"agree": 6, "disagree": 0}}, "PBEsol against r²SCAN": {"on_each_member's_sign": {"agree": 3, "disagree": 0, "too_close_to_tell": 1}, "on_each_pair's_order": {"agree": 6, "disagree": 0}, "mean_difference": 0.0375, "mean_absolute_difference_as_percent_of_the_mean_size": 8.7, "mean_absolute_difference_in_changes_between_members_as_percent_of_their_mean_size": 12.2}, "RPBE against r²SCAN": {"on_each_member's_sign": {"agree": 3, "disagree": 0, "too_close_to_tell": 1}, "on_each_pair's_order": {"agree": 6, "disagree": 0}, "mean_difference": -0.0925, "mean_absolute_difference_as_percent_of_the_mean_size": 14.0, "mean_absolute_difference_in_changes_between_members_as_percent_of_their_mean_size": 17.6}}}, {"quantity": "activation energy of that mover's dilute flux in the easiest direction less the perfect crystal's, in eV (with the segregation energy counted)", "methods_and_checks": ["r²SCAN forms and saddles in the DFT code, from a learned potential's search, with the other methods as single points on those structures, scaled to their own lattices. They're at 0 K, with one defect in a small periodic cell. Each migration barrier counts from the lowest state in its own cell, so a boundary that binds the mover can have a higher one than the crystal and still carry more. A migration barrier leaves out the cost of forming the defect. Antisites weren't sought beside a guest, while one of the host's own defects stands for any small group that was found with that atom less or more. Too few measurements could be compared to pass or fail our migration barriers in conducting compounds. The mean error of r²SCAN was 1.56 eV for 3 loosely measured activation energies of guests in films of TiN (205% of their size, with all of ours too high). Such measurements disagree widely, and a film may have open gaps between its grains."], "members": [{"member": "(011) twin boundary", "r²SCAN": -0.27, "PBEsol": -0.31, "RPBE": -0.26}, {"member": "(101) twin boundary", "r²SCAN": 0.21, "PBEsol": 0.15, "RPBE": 0.08}, {"member": "(131) twin boundary", "r²SCAN": -0.21, "PBEsol": -0.24, "RPBE": -0.23}, {"member": "(113) twin boundary", "r²SCAN": -0.72, "PBEsol": -0.77, "RPBE": -0.7}], "agreement": {"margin": 0.05, "all methods": {"on_each_member's_sign": {"agree": 4, "disagree": 0}, "on_each_pair's_order": {"agree": 5, "disagree": 0, "too_close_to_tell": 1}}, "PBEsol against r²SCAN": {"on_each_member's_sign": {"agree": 4, "disagree": 0}, "on_each_pair's_order": {"agree": 6, "disagree": 0}, "mean_difference": -0.045, "mean_absolute_difference_as_percent_of_the_mean_size": 12.8, "mean_absolute_difference_in_changes_between_members_as_percent_of_their_mean_size": 3.5}, "RPBE against r²SCAN": {"on_each_member's_sign": {"agree": 4, "disagree": 0}, "on_each_pair's_order": {"agree": 5, "disagree": 0, "too_close_to_tell": 1}, "mean_difference": -0.03, "mean_absolute_difference_as_percent_of_the_mean_size": 12.8, "mean_absolute_difference_in_changes_between_members_as_percent_of_their_mean_size": 16.8}}}]}